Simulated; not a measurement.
{"material": "Pm-3m NdZn(110) on Cm AlGa₃N₄(010) [wurtzite (11-20)]", "family": "metals on semiconductors and insulators", "design": {"substrate": "AlGa3N4", "film": "NdZn", "fit": 1}, "method": "One abrupt interface between two stoichiometric slabs in vacuum, at 0 K, with the film strained to the substrate. Indices are on the axes of each space group's standard setting. Each crystal was relaxed beforehand in r²SCAN+rVV10 in VASP. The learned potential PET-MAD ranked its faces and endings, and with D3 chose the arrangement, and but for magnetic metals and some other magnets set the film's thinning and inner displacements and each slab's far face, which DFT holds as they are. r²SCAN+rVV10 in our DFT code (PAW, 480 eV, dipole correction) relaxed up to 6 Å on each side of the interface, and the same atoms of each slab alone, for up to three pairs of endings. The values are those of the pair with the highest work of separation less the cost of its two cuts, which is the potential's less what the bare slabs gain in DFT. Band edges are those of the unstrained bulk crystals in HSE06, plus any spin–orbit shift from r²SCAN in VASP, lined up by the atoms' potentials in each slab's middle, and followed to the interface along any field there.", "check_against_measurements": {"summary": "The barriers were compared with published measurements on 249 pairs, whatever face was measured and with a pair's two barriers related by its measured gap, and were 0.45 eV off for electrons and 0.53 for holes (root mean square), with the largest misses on wide gaps. Their differences between two substrates under one metal beat predicting none, though for electrons only narrowly without the gaps of over 5 eV, but those between two metals on one substrate didn't: they were 0.44 eV off against 0.38, though 70% of those measured at 0.2 eV or more had the right sign. The works were compared with those of 62 pairs, mostly from liquid drops on ceramics or glass and then raised by 28% (the median by which the solid metals' calculated surface energies exceed their liquids' measured surface tensions), and were 0.76 J/m² too high on average, most of all on nitrides, SiC and diamond, and their differences were worse than predicting none (1.04 against 0.54 J/m²). The dipole is unchecked. Where two metals' barriers were calculated to differ by 0.65 eV or more, the measured difference was typically a third of that, so a ranking of metals is the calculation's, and may not hold in real contacts. The 25 electron barriers that were calculated at 0.6 eV or less, with 1.5 eV or more for holes, were 0.5 eV too low on average. About a fifth of the library was added after this comparison: most of its magnets, ordered alloys and semimetals, every crystal of over 24 atoms, and those with Pr, Nd or a noble gas. Eleven electron barriers with those metals, seven of them Cr's, were then 0.77 eV off, or 0.43 without Cr on BN, which was 2.2 eV too low. Three more were stopped unfinished.", "properties": {"electron barrier": {"bar": "missed, with an error in a change of substrate of 0.63 eV, against a bar of 0.40 and 1.31 for predicting no change", "least_change_taken_as_resolved": "0.65 eV"}, "hole barrier": {"bar": "missed, with an error in a change of substrate of 0.80 eV, against a bar of 0.40 and 1.71 for predicting no change", "least_change_taken_as_resolved": "0.8 eV"}}, "failed": {"a barrier's change between two metals on one substrate": "an error of 0.44 eV, against a bar of 0.40 and 0.38 for predicting no change", "work of separation": "an error in a change of 1.04 J/m², against a bar of 0.45 and 0.54 for predicting no change"}}, "known_limit": "Against measurements of liquid metals on crystals with a gap, this method's works of separation did worse than predicting no change. They are those of ideal, clean faces, and can be many times the measured ones, above all on diamond, SiC and nitrides. Our DFT code often warns that a k-mesh, which is shifted off Γ, lacks the crystal's symmetry. For 107 bulk crystals with that warning, the HSE06 gaps were within 0.1 eV of VASP's. Its effect on the slabs is untested.", "warnings": ["The 4f electrons of Nd are held in the core, as for a trivalent atom, by pslibrary's PAW files with an added f projector that was set by agreement with VASP.", "AlGa₃N₄ is a small ordered cell, which stands for a crystal whose mixed atoms are usually disordered. Its gap and band edges may differ from a random one's by a few tenths of an eV.", "Nothing tests how far the two crystals would react in time, or whether this interface could be grown. Other faces, endings or oxygen contents can give very different values."], "caution": "Some of these results are doubtful; see the notes after them.", "substrate": {"formula": "AlGa3N4", "space_group": "Cm", "lattice_lengths_A": [11.642, 3.161, 5.475], "face": "(010)", "cells_in_the_ending": 1, "outer_planes_before_relaxing": "AlGa₃N₄, AlGa₃N₄ at 1.6 Å", "on_the_relaxed_bare_face": "each element's outermost atom lies at a depth of 0.0 Å for N, 0.2 Å for Ga and 0.3 Å for Al", "hse06_gap_eV": 3.73, "r2scan_rvv10_gap_without_spin_orbit_coupling_eV": 2.87, "spin_orbit_coupling_included": true, "bare_ionisation_energy_eV": 6.68, "bare_electron_affinity_eV": 2.95}, "film": {"formula": "NdZn", "space_group": "Pm-3m", "lattice_lengths_A": [3.652, 3.652, 3.652], "face": "(110)", "cells_in_the_ending": 1, "outer_planes_before_relaxing": "NdZn, NdZn at 2.6 Å", "on_the_relaxed_bare_face": "each element's outermost atom lies at a depth of 0.0 Å for Nd and 0.1 Å for Zn", "note": "The lattice lengths are the unstrained crystal's, and the bare levels the strained film's.", "bare_work_function_eV": 3.42}, "fit": "6 cells of NdZn(110) on 2 of AlGa₃N₄(010), with [1-10] along [101], in 112.5 Å² and 252 atoms; the film is strained by +0.0% and −0.5% in the plane and +0.4% along its normal", "values": {"electron_barrier_eV": 1.29, "hole_barrier_eV": 2.44, "work_of_separation_J_per_m2": 1.99, "shortest_distance_across_A": 2.08, "interface_dipole_eV": -0.83}, "standard_errors": {}, "definitions": {"electron_barrier_eV": "The substrate's conduction edge less the Fermi level.", "hole_barrier_eV": "The Fermi level less the substrate's valence edge.", "work_of_separation_J_per_m2": "The energy to part the interface into two relaxed slabs, with the film still strained.", "shortest_distance_across_A": "The shortest distance between an atom of the substrate and one of the film.", "interface_dipole_eV": "How far joining raises the film's levels against the substrate's, from where a common vacuum level puts them."}, "search": ["the learned potential PET-MAD, with D3's dispersion, relaxed 32 placings, and has a work of separation of 2.02 J/m² for this one", "AlGa₃N₄ ends, before relaxing and in one cell of its face, in AlGa₃N₄, AlGa₃N₄ at 1.6 Å", "NdZn ends, before relaxing and in one cell of its face, in NdZn, NdZn at 2.6 Å", "AlGa₃N₄'s indices are on its ordered cell's axes, and its (010) is the (11-20) face of its parent wurtzite", "the potential has no spin, and was given La in place of Nd"], "other_endings": [], "bonding": "shortest distance across 2.08 Å (Zn–N, the film's atom first); contacts within 1.17 times their covalent radii and 0.7 Å of both atoms' shortest: Zn–N 3.6 per nm² at 2.08–2.13 Å, Nd–N 7.1 per nm² at 2.36–3.05 Å, Zn–Ga 4.4 per nm² at 2.55–2.81 Å, Nd–Ga 3.6 per nm² at 2.74–3.05 Å, Nd–Al 1.8 per nm² at 2.80–2.89 Å", "structure": {"cell_A": [[0.001, 10.274, 0.0], [-10.951, 0.0, 0.0], [0.0, 0.0, 44.8]], "symbols": "Ga Ga Ga Al N N N N Ga Ga Ga Al N N N N Ga Ga Ga Al N N N N Ga Ga Ga Al N N N N Ga Ga Ga Al N N N N Ga Ga Ga Al N N N N Ga Ga Ga Al N N N N Ga Ga Ga Al N N N N Ga Ga Ga Al N N N N Ga Ga Ga Al N N N N Ga Ga Ga Al N N N N Ga Ga Ga Al N N N N Ga Ga Ga Al N N N N Ga Ga Ga Al N N N N Ga Ga Ga Al N N N N Ga Ga Ga Al N N N N Ga Ga Ga Al N N N N Ga Ga Ga Al N N N N Ga Ga Ga Al N N N N Ga Ga Ga Al N N N N Ga Ga Ga Al N N N N Ga Ga Ga Al N N N N Ga Ga Ga Al N N N N Ga Ga Ga Al N N N N Nd Zn Nd Zn Nd Zn Nd Zn Nd Zn Nd Zn Nd Zn Nd Zn Nd Zn Nd Zn Nd Zn Nd Zn Nd Zn Nd Zn Nd Zn Nd Zn Nd Zn Nd Zn Nd Zn Nd Zn Nd Zn Nd Zn Nd Zn Nd Zn Nd Zn Nd Zn Nd Zn Nd Zn Nd Zn Nd Zn", "substrate_atoms": 192, "positions_from_the_learned_potential_A": [[-2.94, 5.03, 7.41], [-4.39, 2.45, 7.43], [-2.92, 10.17, 7.41], [-4.38, 7.61, 7.44], [-2.72, 3.22, 7.27], [-4.6, 0.65, 7.16], [-2.76, 8.36, 7.22], [-4.57, 5.85, 7.2], [-0.03, 0.0, 8.73], [-1.81, 7.72, 8.74], [-5.49, 5.15, 8.73], [-1.81, 2.59, 8.76], [-5.44, 8.32, 8.79], [-1.83, 5.78, 8.77], [-0.04, 3.2, 8.78], [-1.83, 0.69, 8.77], [-2.74, 5.14, 10.38], [-4.56, 2.58, 10.39], [-2.74, 0.01, 10.39], [-4.55, 7.72, 10.39], [-2.69, 3.17, 10.37], [-4.58, 0.63, 10.35], [-2.76, 8.34, 10.36], [-4.57, 5.81, 10.36], [0.0, 10.27, 11.94], [-1.82, 7.72, 11.94], [-5.47, 5.16, 11.94], [-1.82, 2.59, 11.94], [-5.43, 8.31, 11.94], [-1.82, 5.77, 11.94], [-0.03, 3.21, 11.94], [-1.82, 0.69, 11.94], [-2.74, 5.14, 13.52], [-4.56, 2.58, 13.52], [-2.73, 0.02, 13.52], [-4.56, 7.72, 13.52], [-2.7, 3.17, 13.52], [-4.56, 0.64, 13.52], [-2.77, 8.34, 13.52], [-4.55, 5.83, 13.52], [0.0, 10.27, 15.1], [-1.82, 7.72, 15.1], [-5.47, 5.16, 15.1], [-1.82, 2.59, 15.1], [-5.43, 8.31, 15.1], [-1.82, 5.77, 15.1], [-0.03, 3.21, 15.1], [-1.82, 0.69, 15.1], [-2.74, 5.14, 16.69], [-4.56, 2.58, 16.69], [-2.73, 0.02, 16.69], [-4.56, 7.72, 16.69], [-2.7, 3.17, 16.69], [-4.56, 0.64, 16.69], [-2.77, 8.34, 16.69], [-4.55, 5.83, 16.69], [0.0, 10.27, 18.27], [-1.82, 7.72, 18.27], [-5.47, 5.16, 18.27], [-1.82, 2.59, 18.27], [-5.43, 8.31, 18.27], [-1.82, 5.77, 18.27], [-0.03, 3.21, 18.27], [-1.82, 0.69, 18.27], [-2.74, 5.15, 19.85], [-4.56, 2.58, 19.83], [-2.73, 0.02, 19.84], [-4.56, 7.72, 19.84], [-2.71, 3.19, 19.83], [-4.56, 0.64, 19.88], [-2.78, 8.35, 19.85], [-4.56, 5.82, 19.88], [-0.01, 10.27, 21.41], [-1.84, 7.71, 21.4], [-5.44, 5.16, 21.47], [-1.85, 2.59, 21.35], [-5.42, 8.31, 21.43], [-1.85, 5.77, 21.49], [-0.06, 3.2, 21.38], [-1.84, 0.7, 21.47], [-2.73, 5.19, 23.12], [-4.62, 2.55, 23.01], [-2.75, 0.02, 23.06], [-4.63, 7.7, 23.03], [-2.75, 3.21, 22.98], [-4.58, 0.62, 23.14], [-2.82, 8.35, 23.01], [-4.58, 5.8, 23.16], [-10.76, 10.24, 24.63], [-1.68, 7.83, 24.45], [-5.54, 5.07, 24.79], [-1.53, 2.5, 24.12], [-5.53, 8.24, 24.61], [-1.77, 5.86, 24.72], [-10.88, 3.23, 24.4], [-1.75, 0.77, 24.65], [-8.41, 5.03, 7.41], [-9.87, 2.45, 7.43], [-8.39, 10.17, 7.41], [-9.86, 7.61, 7.44], [-8.2, 3.22, 7.27], [-10.07, 0.65, 7.16], [-8.24, 8.36, 7.22], [-10.05, 5.85, 7.2], [-5.5, 0.0, 8.73], [-7.28, 7.72, 8.74], [-0.01, 5.15, 8.73], [-7.29, 2.59, 8.76], [-10.91, 8.32, 8.79], [-7.3, 5.78, 8.77], [-5.52, 3.2, 8.78], [-7.3, 0.69, 8.77], [-8.22, 5.14, 10.38], [-10.03, 2.58, 10.39], [-8.21, 0.01, 10.39], [-10.03, 7.72, 10.39], [-8.17, 3.17, 10.37], [-10.05, 0.63, 10.35], [-8.24, 8.34, 10.36], [-10.04, 5.81, 10.36], [-5.47, 10.27, 11.94], [-7.3, 7.72, 11.94], [-10.94, 5.16, 11.94], [-7.3, 2.59, 11.94], [-10.91, 8.31, 11.94], [-7.3, 5.77, 11.94], [-5.51, 3.21, 11.94], [-7.29, 0.69, 11.94], [-8.21, 5.14, 13.52], [-10.04, 2.58, 13.52], [-8.2, 0.02, 13.52], [-10.03, 7.72, 13.52], [-8.17, 3.17, 13.52], [-10.04, 0.64, 13.52], [-8.25, 8.34, 13.52], [-10.03, 5.83, 13.52], [-5.47, 10.27, 15.1], [-7.3, 7.72, 15.1], [-10.94, 5.16, 15.1], [-7.3, 2.59, 15.1], [-10.91, 8.31, 15.1], [-7.3, 5.77, 15.1], [-5.51, 3.21, 15.1], [-7.29, 0.69, 15.1], [-8.21, 5.14, 16.69], [-10.04, 2.58, 16.69], [-8.2, 0.02, 16.69], [-10.03, 7.72, 16.69], [-8.17, 3.17, 16.69], [-10.04, 0.64, 16.69], [-8.25, 8.34, 16.69], [-10.03, 5.83, 16.69], [-5.47, 10.27, 18.27], [-7.3, 7.72, 18.27], [-10.94, 5.16, 18.27], [-7.3, 2.59, 18.27], [-10.91, 8.31, 18.27], [-7.3, 5.77, 18.27], [-5.51, 3.21, 18.27], [-7.29, 0.69, 18.27], [-8.21, 5.14, 19.85], [-10.03, 2.58, 19.81], [-8.2, 0.02, 19.84], [-10.03, 7.72, 19.81], [-8.18, 3.18, 19.83], [-10.04, 0.64, 19.85], [-8.25, 8.35, 19.83], [-10.03, 5.82, 19.86], [-5.46, 10.27, 21.47], [-7.27, 7.72, 21.36], [-0.01, 5.15, 21.42], [-7.27, 2.59, 21.35], [-10.94, 8.31, 21.36], [-7.27, 5.78, 21.44], [-5.49, 3.21, 21.43], [-7.26, 0.7, 21.43], [-8.19, 5.18, 23.02], [-9.96, 2.58, 22.86], [-8.19, 0.04, 22.99], [-10.0, 7.71, 22.86], [-8.16, 3.22, 22.88], [-10.01, 0.66, 22.97], [-8.25, 8.37, 22.88], [-10.01, 5.82, 22.99], [-5.53, 10.2, 24.79], [-7.45, 7.81, 24.51], [-10.82, 5.15, 24.64], [-7.36, 2.59, 24.41], [-10.83, 8.34, 24.35], [-7.38, 5.8, 24.7], [-5.56, 3.1, 24.66], [-7.37, 0.71, 24.66], [-6.65, 7.31, 37.64], [-8.47, 9.88, 37.32], [-6.66, 9.89, 34.77], [-8.47, 7.33, 35.09], [-6.65, 7.33, 32.18], [-8.48, 9.89, 32.18], [-6.57, 9.86, 29.72], [-8.56, 7.33, 29.67], [-6.91, 7.07, 27.18], [-8.41, 9.81, 26.1], [-6.65, 2.17, 37.64], [-8.48, 4.74, 37.32], [-6.66, 4.76, 34.77], [-8.47, 2.19, 35.09], [-6.65, 2.19, 32.18], [-8.48, 4.76, 32.18], [-6.6, 4.71, 29.77], [-8.57, 2.25, 29.66], [-6.86, 2.01, 27.19], [-8.43, 4.62, 26.07], [-10.3, 7.31, 37.64], [-1.17, 9.88, 37.32], [-10.31, 9.89, 34.77], [-1.17, 7.33, 35.09], [-10.3, 7.33, 32.18], [-1.18, 9.89, 32.18], [-10.05, 9.95, 29.23], [-1.08, 7.29, 29.5], [-10.53, 7.61, 26.56], [-2.03, 9.87, 26.43], [-10.3, 2.17, 37.64], [-1.17, 4.74, 37.32], [-10.31, 4.76, 34.77], [-1.17, 2.19, 35.09], [-10.31, 2.19, 32.18], [-1.18, 4.76, 32.18], [-10.13, 4.81, 29.1], [-1.08, 2.18, 29.47], [-10.44, 2.34, 26.53], [-1.88, 4.88, 26.65], [-3.0, 7.31, 37.64], [-4.82, 9.88, 37.32], [-3.01, 9.89, 34.77], [-4.82, 7.33, 35.09], [-3.0, 7.33, 32.18], [-4.83, 9.89, 32.18], [-2.73, 9.85, 29.47], [-4.62, 7.28, 29.36], [-3.8, 7.37, 26.22], [-4.67, 10.1, 27.3], [-3.0, 2.17, 37.64], [-4.82, 4.74, 37.32], [-3.01, 4.76, 34.77], [-4.82, 2.19, 35.09], [-3.0, 2.19, 32.18], [-4.83, 4.76, 32.18], [-2.8, 4.72, 29.54], [-4.55, 2.13, 29.26], [-3.68, 2.3, 26.1], [-4.73, 4.84, 27.35]], "relaxed_positions_A": [[-2.94, 5.03, 7.41], [-4.39, 2.45, 7.43], [-2.92, 10.17, 7.41], [-4.38, 7.61, 7.44], [-2.72, 3.22, 7.27], [-4.6, 0.65, 7.16], [-2.76, 8.36, 7.22], [-4.57, 5.85, 7.2], [-0.03, 0.0, 8.73], [-1.81, 7.72, 8.74], [-5.49, 5.15, 8.73], [-1.81, 2.59, 8.76], [-5.44, 8.32, 8.79], [-1.83, 5.78, 8.77], [-0.04, 3.2, 8.78], [-1.83, 0.69, 8.77], [-2.74, 5.14, 10.38], [-4.56, 2.58, 10.39], [-2.74, 0.01, 10.39], [-4.55, 7.72, 10.39], [-2.69, 3.17, 10.37], [-4.58, 0.63, 10.35], [-2.76, 8.34, 10.36], [-4.57, 5.81, 10.36], [0.0, 10.27, 11.94], [-1.82, 7.72, 11.94], [-5.47, 5.16, 11.94], [-1.82, 2.59, 11.94], [-5.43, 8.31, 11.94], [-1.82, 5.77, 11.94], [-0.03, 3.21, 11.94], [-1.82, 0.69, 11.94], [-2.74, 5.14, 13.52], [-4.56, 2.58, 13.52], [-2.73, 0.02, 13.52], [-4.56, 7.72, 13.52], [-2.7, 3.17, 13.52], [-4.56, 0.64, 13.52], [-2.77, 8.34, 13.52], [-4.55, 5.83, 13.52], [0.0, 10.27, 15.1], [-1.82, 7.72, 15.1], [-5.47, 5.16, 15.1], [-1.82, 2.59, 15.1], [-5.43, 8.31, 15.1], [-1.82, 5.77, 15.1], [-0.03, 3.21, 15.1], [-1.82, 0.69, 15.1], [-2.74, 5.14, 16.69], [-4.56, 2.58, 16.69], [-2.73, 0.02, 16.69], [-4.56, 7.72, 16.69], [-2.7, 3.17, 16.69], [-4.56, 0.64, 16.69], [-2.77, 8.34, 16.69], [-4.55, 5.83, 16.69], [0.0, 10.27, 18.27], [-1.82, 7.72, 18.27], [-5.47, 5.16, 18.27], [-1.82, 2.59, 18.27], [-5.43, 8.31, 18.27], [-1.82, 5.77, 18.27], [-0.03, 3.21, 18.27], [-1.82, 0.69, 18.27], [-2.74, 5.15, 19.86], [-4.56, 2.58, 19.84], [-2.73, 0.02, 19.86], [-4.56, 7.72, 19.85], [-2.71, 3.18, 19.83], [-4.56, 0.64, 19.87], [-2.77, 8.35, 19.84], [-4.56, 5.82, 19.87], [-0.02, 10.27, 21.43], [-1.84, 7.72, 21.42], [-5.44, 5.16, 21.48], [-1.84, 2.59, 21.39], [-5.42, 8.31, 21.43], [-1.85, 5.78, 21.47], [-0.06, 3.21, 21.38], [-1.84, 0.69, 21.47], [-2.74, 5.18, 23.11], [-4.61, 2.56, 23.04], [-2.74, 0.04, 23.1], [-4.63, 7.7, 23.05], [-2.74, 3.2, 22.99], [-4.59, 0.62, 23.13], [-2.82, 8.36, 23.02], [-4.58, 5.8, 23.12], [-10.79, 10.27, 24.65], [-1.69, 7.8, 24.48], [-5.52, 5.11, 24.8], [-1.59, 2.59, 24.3], [-5.53, 8.24, 24.62], [-1.76, 5.84, 24.68], [-10.87, 3.23, 24.43], [-1.76, 0.78, 24.66], [-8.41, 5.03, 7.41], [-9.87, 2.45, 7.43], [-8.39, 10.17, 7.41], [-9.86, 7.61, 7.44], [-8.2, 3.22, 7.27], [-10.07, 0.65, 7.16], [-8.24, 8.36, 7.22], [-10.05, 5.85, 7.2], [-5.5, 0.0, 8.73], [-7.28, 7.72, 8.74], [-0.01, 5.15, 8.73], [-7.29, 2.59, 8.76], [-10.91, 8.32, 8.79], [-7.3, 5.78, 8.77], [-5.52, 3.2, 8.78], [-7.3, 0.69, 8.77], [-8.22, 5.14, 10.38], [-10.03, 2.58, 10.39], [-8.21, 0.01, 10.39], [-10.03, 7.72, 10.39], [-8.17, 3.17, 10.37], [-10.05, 0.63, 10.35], [-8.24, 8.34, 10.36], [-10.04, 5.81, 10.36], [-5.47, 10.27, 11.94], [-7.3, 7.72, 11.94], [-10.94, 5.16, 11.94], [-7.3, 2.59, 11.94], [-10.91, 8.31, 11.94], [-7.3, 5.77, 11.94], [-5.51, 3.21, 11.94], [-7.29, 0.69, 11.94], [-8.21, 5.14, 13.52], [-10.04, 2.58, 13.52], [-8.2, 0.02, 13.52], [-10.03, 7.72, 13.52], [-8.17, 3.17, 13.52], [-10.04, 0.64, 13.52], [-8.25, 8.34, 13.52], [-10.03, 5.83, 13.52], [-5.47, 10.27, 15.1], [-7.3, 7.72, 15.1], [-10.94, 5.16, 15.1], [-7.3, 2.59, 15.1], [-10.91, 8.31, 15.1], [-7.3, 5.77, 15.1], [-5.51, 3.21, 15.1], [-7.29, 0.69, 15.1], [-8.21, 5.14, 16.69], [-10.04, 2.58, 16.69], [-8.2, 0.02, 16.69], [-10.03, 7.72, 16.69], [-8.17, 3.17, 16.69], [-10.04, 0.64, 16.69], [-8.25, 8.34, 16.69], [-10.03, 5.83, 16.69], [-5.47, 10.27, 18.27], [-7.3, 7.72, 18.27], [-10.94, 5.16, 18.27], [-7.3, 2.59, 18.27], [-10.91, 8.31, 18.27], [-7.3, 5.77, 18.27], [-5.51, 3.21, 18.27], [-7.29, 0.69, 18.27], [-8.21, 5.14, 19.85], [-10.04, 2.58, 19.82], [-8.2, 0.02, 19.85], [-10.04, 7.72, 19.82], [-8.18, 3.18, 19.82], [-10.04, 0.64, 19.85], [-8.25, 8.35, 19.82], [-10.03, 5.82, 19.85], [-5.45, 10.27, 21.48], [-7.27, 7.72, 21.37], [-0.01, 5.16, 21.43], [-7.26, 2.59, 21.35], [-10.94, 8.32, 21.36], [-7.27, 5.79, 21.43], [-5.48, 3.2, 21.43], [-7.27, 0.7, 21.42], [-8.19, 5.19, 23.02], [-9.98, 2.58, 22.9], [-8.19, 0.05, 23.0], [-10.01, 7.72, 22.89], [-8.16, 3.23, 22.86], [-10.02, 0.66, 22.97], [-8.26, 8.38, 22.87], [-10.01, 5.83, 22.98], [-5.52, 10.21, 24.8], [-7.46, 7.8, 24.49], [-10.81, 5.15, 24.66], [-7.34, 2.59, 24.37], [-10.85, 8.36, 24.38], [-7.39, 5.78, 24.7], [-5.56, 3.12, 24.67], [-7.38, 0.71, 24.67], [-6.66, 7.27, 37.43], [-8.48, 9.83, 37.11], [-6.66, 9.85, 34.56], [-8.48, 7.29, 34.88], [-6.66, 7.28, 31.98], [-8.48, 9.85, 31.98], [-6.61, 9.81, 29.5], [-8.58, 7.31, 29.53], [-6.92, 7.08, 27.07], [-8.43, 9.84, 26.12], [-6.66, 2.13, 37.43], [-8.48, 4.7, 37.11], [-6.66, 4.71, 34.56], [-8.48, 2.15, 34.88], [-6.66, 2.15, 31.98], [-8.49, 4.71, 31.98], [-6.59, 4.7, 29.56], [-8.56, 2.19, 29.54], [-6.87, 2.07, 27.08], [-8.48, 4.63, 26.08], [-10.31, 7.27, 37.43], [-1.18, 9.83, 37.11], [-10.31, 9.85, 34.56], [-1.18, 7.29, 34.88], [-10.31, 7.28, 31.98], [-1.18, 9.85, 31.98], [-10.09, 9.93, 29.11], [-1.09, 7.21, 29.41], [-10.53, 7.57, 26.59], [-2.02, 9.92, 26.44], [-10.31, 2.13, 37.43], [-1.18, 4.7, 37.11], [-10.31, 4.71, 34.56], [-1.18, 2.15, 34.88], [-10.31, 2.15, 31.98], [-1.18, 4.71, 31.98], [-10.11, 4.78, 29.03], [-1.09, 2.08, 29.43], [-10.51, 2.33, 26.61], [-2.0, 4.83, 26.48], [-3.01, 7.27, 37.43], [-4.83, 9.83, 37.11], [-3.01, 9.85, 34.56], [-4.83, 7.29, 34.88], [-3.01, 7.28, 31.98], [-4.83, 9.85, 31.98], [-2.79, 9.8, 29.39], [-4.7, 7.16, 29.32], [-3.82, 7.44, 26.28], [-4.71, 10.09, 27.22], [-3.01, 2.13, 37.43], [-4.83, 4.7, 37.11], [-3.01, 4.71, 34.56], [-4.83, 2.15, 34.88], [-3.01, 2.15, 31.98], [-4.84, 4.71, 31.98], [-2.8, 4.64, 29.37], [-4.67, 2.01, 29.26], [-3.73, 2.28, 26.22], [-4.72, 4.9, 27.23]], "largest_force_eV_per_A": 0.068}, "notes_on_the_results": {"warnings": ["In the joined cell, through much of the slab of NdZn, some distances between neighbours have changed by about 0.3 Å beyond any strain, so it may no longer have the structure that is named."]}, "run_times": ["structure search with the learned potential PET-MAD and D3 (252 atoms): 532 s on 16 vCPUs (Intel Xeon).", "r²SCAN+rVV10 potentials and edges of a bulk crystal in our DFT code (8 atoms): 8 s on 16 vCPUs (Intel Xeon).", "HSE06 band edges of a bulk crystal in our DFT code (8 atoms): 14 s on 16 vCPUs (Intel Xeon).", "r²SCAN+rVV10 relaxation of a slab in our DFT code, 3 runs (60 to 252 atoms): 89 to 1,085 s each on 16 vCPUs (AMD EPYC, Intel Xeon).", "r²SCAN+rVV10 single point of a slab in our DFT code (252 atoms): 1,029 s on 60 vCPUs (Intel Xeon).", "r²SCAN+rVV10 single point of a slab in our DFT code, 2 runs (60 to 192 atoms): 131 to 218 s each on 16 vCPUs (AMD EPYC, Intel Xeon)."]}